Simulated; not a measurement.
{"formula": "Fr2LiBr3", "space_group": "Cmcm", "property": "relaxed structure and formation energy", "method": {"name": "r²SCAN+rVV10", "program": "dft", "known_error": "On compounds with a large volume per atom in our tests, it missed measured formation enthalpies by 0.06 eV per atom and volumes by 1.7% on average."}, "notes": ["A learned potential took the relaxation's first steps, and DFT finished it. No distortion of lower symmetry was looked for, except any that an order of spins or orbitals brings, so the crystal may be unstable against one.", "The values with spin–orbit coupling rest on a further run, with no atom moved. All the others leave it out.", "The hull is built from a list of measured and predicted phases of these elements, in the same method. Most of those were relaxed by a learned potential and then loosely by DFT, which in a few left the potential's cell as it was.", "A label such as Fr1 counts that element's sites, in the structure's order.", "The formation energy is relative to bcc Fr (a calculated form, as the solid has never been made), bcc Li and solid Br₂.", "Our list of phases has no other structure of this formula, so none was compared.", "Nearly all the compounds of Fr from which the hull is built are copies of like elements' compounds, so a missing competing phase is likelier than usual.", "Francium has no stable isotope, so this crystal is radioactive.", "The gap of a halide in r²SCAN+rVV10 is typically 25 to 35% too narrow, by our tests.", "With spin–orbit coupling a gap in r²SCAN+rVV10 is usually too narrow, so it needn't be nearer the real one than the gap without."], "structure": {"cell": {"a": 4.444, "b": 24.578, "c": 8.12}, "sites": [["Fr", "4c", 0, 0.0034, 0.25], ["Fr", "4c", 0, 0.822, 0.25], ["Li", "4c", 0, 0.6481, 0.25], ["Br", "4c", 0, 0.202, 0.25], ["Br", "8f", 0, 0.4116, 0.0024]], "relaxed_in": "r²SCAN+rVV10", "before_relaxation": {"source": "a guess, made by putting other elements into another crystal's structure, with its cell estimated from like compounds, by learned potentials and a fit to DFT's volumes", "space_group": "Cmcm", "cell": {"a": 4.517, "b": 24.748, "c": 8.269}, "sites": [["Fr", "4c", 0, 0.0036, 0.25], ["Fr", "4c", 0, 0.8234, 0.25], ["Li", "4c", 0, 0.6491, 0.25], ["Br", "4c", 0, 0.2045, 0.25], ["Br", "8f", 0, 0.4122, 0.0023]]}}, "values": {"formation_energy_eV_per_atom": -1.899, "energy_above_hull_meV_per_atom": 10, "band_gap_eV": 4.68, "gap_is_direct": true, "least_direct_gap_eV": 4.68, "density_g_per_cm3": 5.19, "volume_Å3_per_atom": 36.95, "magnetic_order": "none", "formation_energy_with_spin_orbit_eV_per_atom": -1.897, "band_gap_with_spin_orbit_eV": 4.49, "least_direct_gap_with_spin_orbit_eV": 4.49, "dimensions_of_bonding": 3, "is_polar": false, "nearest_neighbours_Å": {"Li–Br": 2.52, "Fr–Br": 3.67}, "neighbours": {"Fr1": "8 Br (4 at 3.67 and 4 at 3.75 Å) [FrBr₈ cube]", "Fr2": "8 Br (2 at 3.69, 4 at 3.72 and 2 at 4.10 Å)", "Li": "4 Br (2 at 2.52 and 2 at 2.59 Å) [LiBr₄ tetrahedron, angles 107 to 118°]", "Br1": "2 Li at 2.59 Å (118° apart) and 4 Fr (2 at 3.69 and 2 at 4.10 Å)", "Br2": "1 Li at 2.52 Å and 6 Fr (2 at 3.67, 2 at 3.72 and 2 at 3.75 Å)"}, "lowest_mixture_of_other_formulas": [{"formula": "Fr3Li2Br5", "space_group": "Imm2", "share_of_atoms": 0.833, "formation_energy_eV_per_atom": -1.892, "structure_is_by_analogy": true}, {"formula": "FrBr", "space_group": "Pm-3m", "share_of_atoms": 0.167, "formation_energy_eV_per_atom": -1.992, "structure_is_by_analogy": true}], "energy_above_that_mixture_meV_per_atom": 10}, "notes_on_the_results": {"notes": ["Through its 4 Br, Li shares corners with 2 Li (Li–Br–Li 118°). That count leaves out Fr.", "The relaxed crystal is itself among the listed phases, one built by analogy with a form of Cs₂LiBr₃.", "No moments survive from a start with parallel spins.", "The band gap is direct, at Γ. The valence bands are as high at the zone-boundary point k = (0, 1, 0), to within 0.01 eV. Here k is in the reciprocal axes of the conventional cell."]}, "run_times": {"relaxation_and_ground_state": ["The learned potential PET-MAD, first guess at the structure, which DFT may not use (12 atoms): 8 s on 4 vCPUs (AMD EPYC).", "r²SCAN+rVV10 single point, 2 runs (12 atoms, 20 k-points): 43 s and 1.7 min (spin-polarised) on 4 vCPUs (Intel Xeon).", "r²SCAN+rVV10 relaxation (12 atoms, 20 k-points, 9 steps): 6.1 min on 4 vCPUs (Intel Xeon).", "r²SCAN+rVV10 relaxation (12 atoms, 135 k-points, 2 steps): 20 s on 16 vCPUs (AMD EPYC).", "r²SCAN+rVV10 single point with band energies (12 atoms, 20 k-points, bands at 46 k-points): 14 s on 16 vCPUs (Intel Xeon).", "r²SCAN+rVV10 single point with band energies (12 atoms, 20 k-points, bands at 8 k-points): 54 s on 4 vCPUs (Intel Xeon).", "r²SCAN+rVV10+SOC single point with band energies, 2 runs (12 atoms, 20 k-points): 45 s (bands at 10 k-points) and 4.4 min (with a search for the band edges over many further k-points) on 16 vCPUs.", "Together these used 2.2 vCPU-hours."]}}